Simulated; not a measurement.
{"formula": "Mn5B2As", "space_group": "I4/mcm", "property": "orbital make-up of the electronic states", "method": {"name": "r²SCAN, with Löwdin's projections of the states", "program": "our DFT code", "known_error": "In our tests on 61 crystals, our DFT code and VASP agreed within 0.05 eV on a centre and 1 point on a share nine times in ten, but another choice of orbitals often changes a share by 10 to 60% of itself, and typically moves a centre by 0.1 eV, or by 0.3 for an early metal's d and 0.7 for a metal's p."}, "notes": ["Our DFT code projects the states on free atoms' orbitals, made orthogonal by Löwdin's method, and our own script averages over energy, so counts and shares are approximate.", "A shell's centre is the mean energy of the middle 80% of its filled states, over all its element's atoms, and its marks are the means around their 10% and 90% points. Its count includes its share of the bonds, so a formally empty shell has one too.", "Energies are from the Fermi level, and states are counted down to −12 eV, or −17 for B 2p, As 4s and As 4p. A shell may have gaps between its marks, so its centre is a mean and needn't be a level. Weight in a distant band can pull a mark far out, and the centre too.", "Densities of states are of both spins, and are converged to about 5%, except beside narrow peaks and in dips. Those at the Fermi level are averaged over about 0.1 eV, so beside a steep edge they take in its tail.", "The rest of the states lies in shells that aren't named, such as most elements' outer s, or in no orbital, as between the atoms. Most metals' empty p shells aren't projected on, so their neighbours' counts and shares take in part of that weight.", "The remaining notes are on the crystal's structure and ground state.", "r²SCAN can give a metal moments that are too large, or that the real one lacks, and can choose the wrong order."], "structure": {"cell": {"a": 5.628, "c": 10.756}, "sites": [["Mn", "4c", 0, 0, 0], ["Mn", "16l", 0.1703, 0.6703, 0.1324], ["B", "8h", 0.3816, 0.8816, 0], ["As", "4a", 0, 0, 0.25]], "relaxed_in": "r²SCAN", "starting_structure": "a guess, made by putting other elements into another crystal's structure, and relaxing or resizing it with learned potentials"}, "values": {"filled_shells": {"Mn 3d": {"electrons_per_atom": 5.8, "centre_eV": -2.4, "lower_mark_eV": -5.1, "upper_mark_eV": -0.7}, "B 2p": {"electrons_per_atom": 2.8, "centre_eV": -4.5, "lower_mark_eV": -8.1, "upper_mark_eV": -2.1}, "As 4s": {"electrons_per_atom": 1.5, "centre_eV": -12.98, "lower_mark_eV": -13.7, "upper_mark_eV": -8.5}, "As 4p": {"electrons_per_atom": 3.8, "centre_eV": -5.27, "lower_mark_eV": -7.1, "upper_mark_eV": -2.7}}, "states_at_the_fermi_level_per_eV_per_atom": 0.61, "mean_states_per_eV_per_atom_in_ranges_from_the_fermi_level": {"−1.5 to 0 eV": 0.84, "−0.3 to 0 eV": 0.61, "0 to 0.3 eV": 0.46, "0 to 1.5 eV": 0.55}, "shares_at_the_fermi_level_percent": {"Mn 3d": 84, "As 4p": 5, "B 2p": 5, "the rest": 6}, "states_at_the_fermi_level_per_eV_per_atom_of_its_element": {"Mn 3d": 0.81, "B 2p": 0.11, "As 4s": 0.016, "As 4p": 0.25}}, "ground_state": {"method": "r²SCAN", "program": "our DFT code", "energy_above_hull_meV_per_atom": 79, "magnetic_order": "ferromagnetic"}, "notes_on_the_results": {"notes": ["Within 1.5 eV of the Fermi level the density of states, per eV and atom and averaged over about 0.1 eV, is highest (1.32) at the lower end of that range. Within 1.5 eV of the Fermi level it is lowest (0.31) at +0.35 eV."]}, "run_times": {"this_property": ["Our DFT code, r²SCAN single point with density of states (16 atoms, 7×7×7 k-mesh, 13×13×13 k-mesh for the density of states, spin-polarised): 64 s on 16 vCPUs (AMD EPYC)."]}}